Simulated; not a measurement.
{"series": "W clusters on monolayer 1T-SnS₂", "what_changes": "the number of atoms", "about": "These values are gathered from the members' own records, and the series may have further members that aren't given here. A pair of members is compared in the methods that have both. The methods disagree on it if two put it in opposite orders, each by more than any stated margin, and it's otherwise too close to tell if one is within that margin. Signs are counted likewise. A percentage is null where the mean size is within the margin. Agreement between methods doesn't show that they're right.", "quantities": [{"quantity": "energy per atom over the bulk metal, in eV", "methods_and_checks": ["Slab DFT in our DFT code, on the lowest flat and heaped clusters that a search with learned potentials and DFT found. Each semilocal method relaxed those, and any hybrid's or VASP's values are single points. A positive binding is a gain. One that breaks or much stretches a bond of the slab counts as reacted, and is used only where no other was found, or where most clusters react. A cluster is heaped if an atom sits on top of others, or stands over 1.2 Å above one and clearly further from the slab, so an upright one counts. Any other is called flat, and can be tilted, puckered or even three-dimensional. Either may be a saddle. This method missed our own marks against measurements. In r²SCAN+rVV10, dimers' binding on metals had a median error of 47% (0.09 eV; always guessing the measured median gives 34%), too strong in 6 of 14, with the right sign in 10 of 11 changes over 0.1 eV. Lone atoms' binding, nearly all on metals, had a median error of 26% (0.53 eV; always guessing the measured median gives 15%), too strong in 21 of 26, with the right sign in 48 of 62 changes over 0.1 eV. Whether the flat cluster of six is the lower gave the observed wetting in 50 of 59 pairs, and wrongly said 'wets' in 9 and 'does not wet' in 0, while guessing that metals alone are wetted gets 50. No nitride, silica or passivated face was among these. The search can miss a form's lowest cluster, and the slab, its mesh or a sheet's cell can be too small. A search of twice the effort from another seed, on 25 random pairs whose surface mostly stays intact, ended over 0.1 eV lower for 8 of 129 structures and as much higher for 1 (by at most 1.2 eV, or 11% of that one's binding against free atoms). It found 6 forms that the first hadn't, and missed 3. With a denser mesh (and a metal one layer thicker) or a wider sheet, the binding per atom of 12 clusters of four against free atoms moved by at most 0.09 eV (2%). Heaped less flat moved by at most 0.11 eV (10% of its mean size), but for one case whose new search missed the lowest heap, by 2.0 eV."], "members": [{"member": "2 atoms", "note": "The surface reacts, and a lower structure may well have been missed.", "r²SCAN+rVV10": 1.38, "PBEsol": 1.04, "rev-vdW-DF2": 0.74}, {"member": "3 atoms", "note": "The surface reacts, and a lower structure may well have been missed.", "r²SCAN+rVV10": 1.17, "PBEsol": 0.83, "rev-vdW-DF2": 0.61}], "agreement": {"margin": 0.04, "all methods": {"on_each_member's_sign": {"agree": 2, "disagree": 0}, "on_each_pair's_order": {"agree": 1, "disagree": 0}}, "PBEsol against r²SCAN+rVV10": {"on_each_member's_sign": {"agree": 2, "disagree": 0}, "on_each_pair's_order": {"agree": 1, "disagree": 0}, "mean_difference": -0.34, "mean_absolute_difference_as_percent_of_the_mean_size": 26.7, "mean_absolute_difference_in_changes_between_members_as_percent_of_their_mean_size": 0.0}, "rev-vdW-DF2 against r²SCAN+rVV10": {"on_each_member's_sign": {"agree": 2, "disagree": 0}, "on_each_pair's_order": {"agree": 1, "disagree": 0}, "mean_difference": -0.6, "mean_absolute_difference_as_percent_of_the_mean_size": 47.1, "mean_absolute_difference_in_changes_between_members_as_percent_of_their_mean_size": 38.1}}}]}